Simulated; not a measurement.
{"property": "the binding of an adsorbed atom to a step, and its effect on the step's energy", "crystal": "bcc Mo", "terrace": "(110)", "step": "the step along [1-11]", "guest": "Si", "series": ["Adsorbed atoms at the step along [1-11] on Mo(110), by the guest", "Si adsorbed at steps, by the surface and its step"], "method": "Plane-wave PAW DFT in VASP 6.6.1, in r²SCAN+rVV10, PBEsol and RPBE, with the datasets Si and Mo_pv (made for PBE), a cutoff of 400 eV and 0.3 eV of first-order Methfessel–Paxton smearing, from which the energies are extrapolated to none. In rVV10, b is 11.95. PBEsol relaxed the atoms, keeping their symmetry, until no force passed 0.014 eV/Å, with rough real-space projectors and 8 k-points in the whole zone. Each method's energy is a single point on that structure, stretched to the method's own bulk lattice, on 18 k-points in PBEsol and as dense a mesh in the others. The runs have no spin. There is no spin–orbit, zero-point or thermal term. No reconstruction was tried, though some real faces and edges have one. The slab is a (5 4 -1) vicinal face of 69 atoms, about 5 layers thick with its lowest 33 atoms held, whose terraces are 11.5 Å wide. It has one guest in each 8.1 Å along the steps. All sites share that cell and k-mesh, and the single points have a dipole correction.", "definitions": "The guest was relaxed from 4 hollow, bridge and top sites in the terrace's middle, and from 7 at the step: the hollows beside its edge or its foot, which is the lower terrace's first bare row, and the edge's bridges and tops. Of those starts, 5 were stopped after at most 15 steps, while still moving and over 0.5 eV above the lowest at the same place. Starts that ended alike are listed once, and one that slid to a repeat of a terrace's site nearer to a step is left out, though it can lie lower. Up to three sites at each place, within 0.15 eV of its lowest, then had each method's single point. No vibrations were calculated, so some sites may be saddles. Sites under the surface, at kinks or in place of a host's atom weren't tried, and may lie lower. The binding is the lowest energy in the terrace's middle less the lowest at the step, so a positive one means that the guest gathers at steps. The ratio of occupancies is the Boltzmann factor of that alone, for dilute guests in equilibrium. The change in the step's energy is for moving one guest from the terraces to each 8.1 Å of step. Distances are PBEsol's, with the edge and the terrace's plane taken at the unrelaxed sites, and neighbours' coordinates are along the step, across it towards the lower terrace, and up from the terrace. A change in the work function is from the clean slab's, is converged only to about 0.04 eV, and is left out where a run's density hadn't settled enough for that.", "known_errors": "This method missed our check against 30 observations of whether a guest gathers at steps, which asked it to beat always guessing steps. The sign of r²SCAN+rVV10's binding was right in 27 of the 29 that it was run on, and PBEsol's and RPBE's in 28 of 30, exactly as many as by that guess. Every wrong sign was that of a binding within about 0.06 eV of zero, and r²SCAN+rVV10's for Fe in Pt compared unlike magnetic states. The test is weak: only two of the observed guests stay on terraces, several were seen as rows and not as single atoms, and it doesn't test the binding's size. Those counts are for our usual k-mesh. On a denser one, r²SCAN+rVV10's binding of S on Cu(100) goes from just under zero to 0.02 eV, which makes that sign wrong too. The cell's size is the largest numerical error that we found. In PBEsol tests of guests on Cu, Mo and Ru, terraces about 1.5 times as wide moved the binding by 0.01 to 0.12 eV, which is 5 to 40% of those over 0.1 eV. From five to seven layers, that of Cu in Mo ranged from 0.30 to 0.35 eV. From five to eight, that of In in Cu fell from 0.13 to 0.09 eV, though on a denser k-mesh only from 0.11 to 0.10. Denser meshes moved four guests' bindings by at most 0.02 eV (17%), but that of S on a thinner slab of Cu(100) from 0.03 to 0.06 eV. For 40 guests on Cu and Ag that we chose for their sensitivity to the mesh, one 1.4 times as dense each way as our usual one moved the bindings by a median of 0.03 eV and by at most 0.05 eV, and those over 0.1 eV by 4 to 30%. On Al, a mesh 1.7 times as dense each way as our usual one moved them by up to 0.05 eV, which took that of Ag from 0.25 to 0.20 eV (20%). Relaxing in each method moved those of In and O on Cu, which have no spin, by under 0.01 eV (5%). In r²SCAN+rVV10 it lowered that of Mo in Cu, whose moment differs between methods, by 0.03 eV (19%). Randomly moved starts found no lower site in four cases.", "binding_to_the_step_eV": {"r²SCAN+rVV10": 0.79, "PBEsol": 0.81, "RPBE": 0.69}, "agreement": "The methods agree on its sign, and their range is 16% of their mean.", "lowest_at_the_step": {"r²SCAN+rVV10": "site 3", "PBEsol": "site 3", "RPBE": "site 3"}, "check_of_the_k_mesh": "On the relaxations' mesh, which is about 1.5 times as coarse each way, PBEsol's binding changes by +43 meV (5%), and its energies relative to the terrace by up to 43 meV. The values' own mesh usually errs by much less.", "log10_of_the_ratio_of_the_best_step_site's_occupancy_to_the_best_terrace_site's": {"25 °C": {"r²SCAN+rVV10": 13.4, "PBEsol": 13.7, "RPBE": 11.6}, "200 °C": {"r²SCAN+rVV10": 8.4, "PBEsol": 8.6, "RPBE": 7.3}, "400 °C": {"r²SCAN+rVV10": 5.9, "PBEsol": 6.1, "RPBE": 5.1}}, "change_in_the_step's_energy_at_this_coverage_meV_per_ang": {"r²SCAN+rVV10": -97, "PBEsol": -99, "RPBE": -83}, "clean_step_energy_from_thicker_slabs_meV_per_ang": {"r²SCAN+rVV10": 179, "PBEsol": 168, "RPBE": 142}, "sites": [{"site": 1, "place": "on the terrace", "nearest_atoms": "4 Mo of the terrace at 2.42 to 2.78 Å", "above_the_terrace's_plane_ang": 1.7, "energy_relative_to_the_lowest_on_the_terrace_eV": {"r²SCAN+rVV10": 0.0, "PBEsol": 0.0, "RPBE": 0.0}, "neighbours_from_the_guest_ang": ["Mo -0.97 1.30 -1.79", "Mo 0.94 -1.37 -1.78", "Mo 1.75 1.24 -1.70", "Mo -1.77 -1.30 -1.71"]}, {"site": 2, "place": "on the terrace", "nearest_atoms": "2 Mo of the terrace at 2.41 to 2.42 Å", "above_the_terrace's_plane_ang": 1.83, "energy_above_this_place's_lowest_in_the_relaxations_eV": {"PBEsol": 0.63}}, {"site": 3, "place": "at the step", "nearest_atoms": "2 Mo of the foot at 2.49 to 2.73 Å, 1 Mo of the terrace at 2.55 Å and 1 Mo of the edge at 2.58 Å", "beyond_the_edge_ang": 2.37, "above_the_edge_ang": -0.32, "energy_relative_to_the_lowest_on_the_terrace_eV": {"r²SCAN+rVV10": -0.79, "PBEsol": -0.81, "RPBE": -0.69}, "neighbours_from_the_guest_ang": ["Mo 1.02 -1.12 -1.98", "Mo -0.83 1.48 -1.91", "Mo -0.85 -2.43 0.16", "Mo -1.74 -1.04 -1.83", "Mo 1.86 -2.36 0.15", "Mo 1.86 1.45 -1.89"]}], "clean_slab_in_PBEsol": {"work_function_eV": 4.45, "atom_of_the_terrace": {"neighbours_within_3.3_ang": 10, "filled_d_states'_centre_relative_to_the_Fermi_level_eV": -2.32}, "atom_of_the_foot": {"neighbours_within_3.3_ang": 12, "filled_d_states'_centre_relative_to_the_Fermi_level_eV": -2.53}, "atom_of_the_edge": {"neighbours_within_3.3_ang": 8, "filled_d_states'_centre_relative_to_the_Fermi_level_eV": -2.2}}, "bulk_lattices_ang": {"r²SCAN+rVV10": {"a": 3.149}, "PBEsol": {"a": 3.128}, "RPBE": {"a": 3.174}}, "run_times": ["r²SCAN+rVV10 fit of a bulk lattice, in VASP (1 atoms): 108 s on 16 vCPUs (AMD EPYC).", "PBEsol fit of a bulk lattice, in VASP (1 atoms): 34 s on 16 vCPUs (AMD EPYC).", "RPBE fit of a bulk lattice, in VASP (1 atoms): 27 s on 16 vCPUs (Intel Xeon).", "PBEsol relaxation of a slab, in VASP (23 atoms): 602 s on 16 vCPUs (AMD EPYC).", "PBEsol relaxation of a slab, in VASP, 6 runs (70 atoms): 623 to 1,616 s each on 32 vCPUs (AMD EPYC, Intel Xeon).", "PBEsol relaxation of a slab, in VASP, which ended unfinished, 7 runs (70 atoms): 1,305 to 1,980 s each on 32 vCPUs (AMD EPYC, Intel Xeon).", "PBEsol single point of a slab, in VASP, 4 runs (69 to 70 atoms): 595 to 1,593 s each on 32 vCPUs (AMD EPYC, Intel Xeon).", "r²SCAN+rVV10 single point of a slab, in VASP, 2 runs (70 atoms): 1,506 to 1,542 s each on 32 vCPUs (AMD EPYC).", "RPBE single point of a slab, in VASP, 2 runs (70 atoms): 1,136 to 1,423 s each on 32 vCPUs (AMD EPYC)."]}